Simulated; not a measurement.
{"formula": "V3Sb2S6", "space_group": "P6_3/mcm", "property": "orbital make-up of the electronic states", "method": {"name": "r²SCAN, with Löwdin's projections of the states", "program": "our DFT code", "known_error": "In our tests on 61 crystals, our DFT code and VASP agreed within 0.05 eV on a centre and 1 point on a share nine times in ten, but another choice of orbitals often changes a share by 10 to 60% of itself, and typically moves a centre by 0.1 eV, or by 0.3 for an early metal's d and 0.7 for a metal's p."}, "notes": ["Our DFT code projects the states on free atoms' orbitals, made orthogonal by Löwdin's method, and our own script averages over energy, so counts and shares are approximate.", "A shell's centre is the mean energy of the middle 80% of its filled states, over all its element's atoms, and its marks are the means around their 10% and 90% points. Its count includes its share of the bonds, so a formally empty shell has one too.", "Energies are from the Fermi level, and states are counted down to −17 eV. A shell may have gaps between its marks, so its centre is a mean and needn't be a level. Weight in a distant band can pull a mark far out, and the centre too.", "Densities of states are of both spins, and are converged to about 5%, except beside narrow peaks and in dips. Those at the Fermi level are averaged over about 0.1 eV, so beside a steep edge they take in its tail.", "The rest of the states lies in shells that aren't named, such as most elements' outer s, or in no orbital, as between the atoms. Most metals' empty p shells aren't projected on, so their neighbours' counts and shares take in part of that weight.", "These states are calculated without spin–orbit coupling, which would split Sb 5p.", "The remaining notes are on the crystal's structure and ground state.", "Without a U, r²SCAN can turn an insulating sulfide or selenide with moments into a metal, as r²SCAN did GaV₄S₈ in our tests, though most such metals had no gap in HSE06 either."], "caution": "The crystal's structure or ground state is in some doubt; see the notes after the results.", "values": {"filled_shells": {"Sb 5s": {"electrons_per_atom": 1.9, "centre_eV": -9.03, "lower_mark_eV": -11.3, "upper_mark_eV": -3.3}, "Sb 5p": {"electrons_per_atom": 2.8, "centre_eV": -3.19, "lower_mark_eV": null, "upper_mark_eV": -0.9}, "V 3d": {"electrons_per_atom": 3.9, "centre_eV": -2.46, "lower_mark_eV": -6.8, "upper_mark_eV": -0.3}, "S 3p": {"electrons_per_atom": 4.5, "centre_eV": -3.86, "lower_mark_eV": -6.2, "upper_mark_eV": -1.9}}, "states_at_the_fermi_level_per_eV_per_atom": 0.25, "mean_states_per_eV_per_atom_in_ranges_from_the_fermi_level": {"−1.5 to 0 eV": 0.41, "−0.3 to 0 eV": 0.51, "0 to 0.3 eV": 0.17, "0 to 1.5 eV": 0.46}, "shares_at_the_fermi_level_percent": {"V 3d": 69, "Sb 5p": 13, "S 3p": 11, "Sb 5s": 2, "the rest": 5}, "states_at_the_fermi_level_per_eV_per_atom_of_its_element": {"Sb 5s": 0.033, "Sb 5p": 0.18, "V 3d": 0.64, "S 3p": 0.049}}, "structure": {"cell": {"a": 5.562, "c": 16.601}, "sites": [["Sb", "4d", "1/3", "2/3", 0], ["V", "6g", 0.3216, 0, 0.25], ["S", "4e", 0, 0, 0.1594], ["S", "8h", "1/3", "2/3", 0.1648]], "relaxed_in": "r²SCAN", "starting_structure": "a guess, made by putting other elements into a known structure and scaling its cell"}, "ground_state": {"method": "r²SCAN", "program": "our DFT code", "energy_above_hull_meV_per_atom": 72, "magnetic_order": "antiferromagnetic"}, "notes_on_the_results": {"notes": ["Part of Sb 5p lies far down, among the s bands, which pull its lower mark down to −8.2 eV, so that isn't given as a value.", "Within 1.5 eV of the Fermi level the density of states, per eV and atom and averaged over about 0.1 eV, is highest (0.88) at +1.40 eV. Within 1.5 eV of the Fermi level it is lowest (0.13) at +0.55 eV.", "The remaining notes are on the crystal's structure and ground state.", "DFT often gives a metal weak moments that the real one lacks, so this one's may not be real.", "In its magnetic order, a distortion shifts atoms by up to 0.03 Å, which is averaged out in the structure that is given."]}, "run_times": {"this_property": ["Our DFT code, r²SCAN single point with density of states (44 atoms, 84 k-points, 336-point k-mesh for the density of states, spin-polarised): 10 min on 16 vCPUs (AMD EPYC)."]}}